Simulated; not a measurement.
{"formula": "Ba2AuN2", "space_group": "C2/c", "property": "phonon spectrum", "method": {"name": "harmonic phonons by finite displacements in r²SCAN", "program": "The DFT code for the forces and phonopy 4.13 for the interpolation, with our own scripts for the force constants and sums", "known_error": "In our tests on crystals that r²SCAN makes magnetic metals, the highest optical frequency at Γ, without any longitudinal shift, was typically 4% from the measured one and at worst 19% (12 crystals), but it gave a stable ferromagnet (hcp Co) a large imaginary mode in two programs."}, "notes": ["The force constants are from frozen waves at 8 distinct wavevectors, on a superlattice that is at least 16 Å across. The softest waves were calculated again with more k-points.", "In its magnetic state the force constants repeat in a cell 2 times the primitive one, in which modes are counted.", "The electrons are smeared by 0.15 eV, which weakens any anomaly that comes from the Fermi surface.", "The modes are counted in a larger cell than the crystal's primitive one, and each wave holds several of the crystal's own. So Γ, the zone's boundary and a wave that doubles the cell are here the larger cell's, and no frequency counts as the crystal's value at one of those.", "The sums over the modes are given whether or not the crystal survives to each temperature, and leave out anharmonicity, thermal expansion, the electrons' part and the spins' part.", "The k-points can move a metal's low modes far: in our tests a denser mesh raised one by half in one metal, and made a large imaginary one real in another.", "The spectrum is that of this magnetic state, and weak moments that the real metal lacks could hide an instability.", "An instability that the Fermi surface causes between the calculated wavevectors could be missed, as could a weak one to a uniform strain.", "The Debye temperature is that of a Debye spectrum with the same mean frequency, and can lie far from the usual one, which rests on the sound waves.", "Wavevectors q are in the reciprocal axes of the conventional cell.", "The values leave out spin–orbit coupling.", "The remaining notes are on the crystal's structure and ground state.", "r²SCAN can give a metal moments that are too large, or that the real one lacks, and can choose the wrong order."], "caution": "The crystal's structure or ground state is in some doubt; see the notes after the results.", "structure": {"cell": {"a": 15.735, "b": 4.388, "c": 7.364, "beta": 101.54}, "sites": [["Ba", "8f", 0.1474, 0.1892, 0.145], ["Au", "4e", 0, 0.6782, 0.25], ["N", "8f", 0.2274, 0.3578, 0.5234]], "relaxed_in": "r²SCAN", "starting_structure": "a guess, made by putting other elements into another crystal's structure, and relaxing or resizing it with learned potentials"}, "values": {"has_imaginary_modes": false, "highest_frequency_cm-1": 1338, "dispersion_in_the_larger_cell_cm-1": {"(ζ, 0, 0)": {"ζ = 0": [0, 0, 0, 24, 30, 31, 33, 38, 40, 48, 51, 51, 54, 57, 69, 70, 70, 72, 75, 76, 78, 79, 81, 82, 85, 85, 87, 93, 95, 102, 102, 105, 108, 109, 110, 113, 214, 217, 218, 228, 241, 249, 256, 266, 303, 305, 318, 319, 323, 339, 340, 345, 351, 382, 385, 402, 1165, 1187, 1219, 1335], "ζ = 1/2*": [17, 18, 26, 29, 31, 32, 36, 36, 39, 48, 50, 50, 50, 52, 67, 69, 72, 73, 74, 76, 78, 79, 81, 82, 83, 87, 88, 91, 95, 102, 104, 106, 108, 109, 110, 111, 214, 217, 217, 228, 240, 249, 257, 266, 302, 305, 318, 319, 326, 339, 340, 344, 351, 382, 386, 401, 1165, 1190, 1221, 1337], "ζ = 1": [23, 26, 30, 34, 34, 36, 38, 38, 40, 42, 49, 50, 51, 53, 61, 69, 70, 71, 74, 76, 77, 79, 80, 81, 84, 88, 89, 90, 94, 103, 105, 105, 107, 108, 110, 111, 214, 216, 217, 228, 239, 249, 258, 267, 301, 305, 319, 320, 329, 338, 340, 344, 351, 382, 387, 401, 1164, 1193, 1224, 1338]}, "(0, ζ, 0)": {"ζ = 0": [0, 0, 0, 24, 30, 31, 33, 38, 40, 48, 51, 51, 54, 57, 69, 70, 70, 72, 75, 76, 78, 79, 81, 82, 85, 85, 87, 93, 95, 102, 102, 105, 108, 109, 110, 113, 214, 217, 218, 228, 241, 249, 256, 266, 303, 305, 318, 319, 323, 339, 340, 345, 351, 382, 385, 402, 1165, 1187, 1219, 1335], "ζ = 1/2*": [20, 21, 26, 37, 38, 38, 39, 39, 41, 44, 49, 51, 54, 60, 64, 67, 68, 69, 73, 74, 76, 77, 79, 81, 83, 86, 92, 95, 96, 99, 101, 106, 106, 107, 111, 111, 223, 224, 229, 231, 239, 248, 259, 271, 294, 313, 313, 318, 325, 335, 336, 347, 349, 382, 387, 402, 1164, 1215, 1217, 1330], "ζ = 1": [23, 26, 30, 34, 34, 36, 38, 38, 40, 42, 49, 50, 51, 53, 61, 69, 70, 71, 74, 76, 77, 79, 80, 81, 84, 88, 89, 90, 94, 103, 105, 105, 107, 108, 110, 111, 214, 216, 217, 228, 239, 249, 258, 267, 301, 305, 319, 320, 329, 338, 340, 344, 351, 382, 387, 401, 1164, 1193, 1224, 1338]}, "(0, 0, ζ)": {"ζ = 0": [0, 0, 0, 24, 30, 31, 33, 38, 40, 48, 51, 51, 54, 57, 69, 70, 70, 72, 75, 76, 78, 79, 81, 82, 85, 85, 87, 93, 95, 102, 102, 105, 108, 109, 110, 113, 214, 217, 218, 228, 241, 249, 256, 266, 303, 305, 318, 319, 323, 339, 340, 345, 351, 382, 385, 402, 1165, 1187, 1219, 1335], "ζ = 1/4*": [14, 17, 22, 26, 32, 36, 36, 39, 40, 48, 50, 51, 54, 57, 66, 68, 69, 72, 74, 76, 77, 79, 80, 80, 82, 87, 89, 93, 97, 98, 102, 106, 108, 109, 110, 111, 218, 221, 221, 233, 239, 249, 258, 268, 300, 307, 315, 321, 322, 336, 338, 347, 350, 382, 386, 402, 1165, 1200, 1219, 1333], "ζ = 1/2": [20, 23, 27, 31, 32, 37, 40, 40, 46, 47, 50, 50, 58, 60, 64, 65, 68, 70, 73, 74, 75, 79, 79, 79, 84, 85, 92, 94, 97, 98, 102, 104, 108, 109, 110, 110, 222, 224, 230, 232, 238, 248, 260, 272, 295, 312, 314, 317, 325, 334, 335, 349, 349, 381, 386, 401, 1165, 1216, 1217, 1330]}}, "density_of_states": {"bin_width_cm-1": 100, "percent_of_modes": [51, 9, 15, 17, 1, 0, 0, 0, 0, 0, 0, 3, 2, 2]}, "mean_frequency_cm-1": 224, "mean_frequency_by_element_cm-1": {"Ba": 87, "Au": 45, "N": 449}, "debye_temperature_of_the_mean_frequency_K": 429, "widest_gap_cm-1": 761, "branch_groups": [{"branches": 36, "range_cm-1": [0, 116], "kinetic_energy_percent": {"Ba": 65, "Au": 33}}, {"branches": 8, "range_cm-1": [214, 276], "kinetic_energy_percent": {"N": 94}}, {"branches": 9, "range_cm-1": [293, 359], "kinetic_energy_percent": {"N": 97}}, {"branches": 2, "range_cm-1": [380, 387], "kinetic_energy_percent": {"N": 100}}, {"branches": 1, "range_cm-1": [398, 403], "kinetic_energy_percent": {"N": 100}}, {"branches": 3, "range_cm-1": [1164, 1237], "kinetic_energy_percent": {"N": 100}}, {"branches": 1, "range_cm-1": [1328, 1338], "kinetic_energy_percent": {"N": 100}}], "zero_point_energy_meV_per_atom": 41.6, "vibrational_free_energy_meV_per_atom": {"50 K": 40, "100 K": 33, "200 K": 7, "298 K": -29, "600 K": -179, "1000 K": -435}, "vibrational_entropy_J_per_K_mol_atoms": {"50 K": 8.7, "100 K": 18.0, "200 K": 30.7, "298 K": 39.2, "600 K": 55.2, "1000 K": 67.5}, "isochoric_heat_capacity_J_per_K_mol_atoms": {"50 K": 10.9, "100 K": 15.9, "200 K": 20.3, "298 K": 21.9, "600 K": 23.7, "1000 K": 24.4}, "isochoric_specific_heat_at_298_K_J_per_g_K": 0.22, "mean_on_site_force_constant_N_per_m": {"Ba": 77, "Au": 28, "N": 271}, "rms_displacement_along_one_axis_at_298_K_Å": {"Ba": 0.122, "Au": 0.172, "N": 0.121}, "rms_displacement_along_one_axis_at_0_K_Å": {"Ba": 0.041, "Au": 0.047, "N": 0.065}, "rms_displacement_by_axis_at_298_K_Å": {"Ba": {"a": 0.118, "b": 0.12, "c": 0.125}, "Au": {"a": 0.131, "b": 0.168, "c": 0.208}, "N": {"a": 0.125, "b": 0.119, "c": 0.117}}}, "ground_state": {"method": "r²SCAN", "program": "dft", "energy_above_hull_meV_per_atom": 34, "magnetic_order": "ferromagnetic", "kind_of_order_is_decided_in_this_method": false}, "notes_on_the_results": {"notes": ["At Γ the optical modes are at 24, 30, 31, 33, 38, 40, 48, 51, 51, 54, 57, 69, 70, 70, 72, 75, 76, 78, 79, 81, 82, 85, 85, 87, 93, 95, 102, 102, 105, 108, 109, 110, 113, 214, 217, 218, 228, 241, 249, 256, 266, 303, 305, 318, 319, 323, 339, 340, 345, 351, 382, 385, 402, 1165, 1187, 1219 and 1335 cm⁻¹.", "On the zone's boundary, where a wave doubles the cell, the lowest mode at each point is 20 cm⁻¹ at q = (0, 0, 1/2), 20 cm⁻¹ at q = (1/4, 1/4, −1/4), 21 cm⁻¹ at q = (3/4, 1/4, −1/4), 22 cm⁻¹ at q = (1, 0, −1/2), 23 cm⁻¹ at q = (1, 0, 0), 23 cm⁻¹ at q = (3/4, 1/4, 1/4) and 26 cm⁻¹ at q = (1/4, 1/4, 1/4). The softest has 81% of its kinetic energy on Au and 18% on Ba. Au moves furthest.", "The forces are those of its calculated ferromagnetic order at 0 K.", "The dispersion's lines are in the reciprocal axes of the conventional cell, and run from Γ up to the wave that doubles the cell in which modes are counted, so each point also has the modes that are folded onto it. A point with * is interpolated, which is least sure for the lowest branches, and can make a real mode imaginary. The moments make some equivalent directions unlike. Each line is only one of those, and its indices don't say which.", "The remaining notes are on the crystal's structure and ground state.", "The magnetic order is undecided, since a rougher run with opposed spins, which are slight within the atomic spheres, ended near or below parallel spins and wasn't followed up.", "In its magnetic order, a distortion strains the crystal by up to 0.6% and shifts atoms by up to 0.07 Å, which is averaged out in the structure that is given."]}, "run_times": {"this_property": ["r²SCAN single point, 362 runs (spin-polarised): from 85 s (20 atoms, 96 k-points) to 14 min (40 atoms, 108 k-points) on 16 vCPUs (AMD EPYC), summing to 28 h.", "phonopy, phonon spectrum and thermal properties from given force constants (20 atoms): 2 s on 4 vCPUs (AMD EPYC).", "phonopy, phonon density of states from given force constants (20 atoms): 2 s on 4 vCPUs (AMD EPYC).", "phonopy, phonon dispersion from given force constants (20 atoms): 1 s on 4 vCPUs (AMD EPYC).", "Together these used 448 vCPU-hours."]}}